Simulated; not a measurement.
{"formula": "Ra2Al2O5", "space_group": "Ima2", "property": "Bader charges", "method": {"name": "r²SCAN, with Bader's analysis of the density", "program": "our DFT code", "known_error": "In our tests on over 100 crystals, our DFT code's and VASP's mean charges of an element differed by 0.01 e in the median, and by about 0.3 e at most, in perchlorates, where our DFT code's match a calculation with all the electrons."}, "notes": ["Sites are numbered by element in the order of the structure's list, and are given only where an element's atoms differ by 0.05 e or more.", "A Bader charge is not an oxidation state: in a salt it's usually smaller, and in an alloy it also counts how the atoms share the space.", "Our own script averages the atoms' charges, and gives any maximum of the density on a bond between two like atoms of a non-metal or metalloid to those atoms.", "The values leave out spin–orbit coupling.", "The remaining notes are on the crystal's structure and ground state.", "Nearly all the compounds of Ra from which the hull is built are copies of like elements' compounds, so a missing competing phase is likelier than usual.", "The gap in r²SCAN is typically 20 to 30% too narrow, by our tests."], "caution": "The crystal's structure or ground state is in some doubt; see the notes after the results.", "values": {"mean_charges_e": {"Ra": 1.58, "Al": 2.54, "O": -1.65}, "charges_of_unlike_sites_e": {"O1": -1.69, "O2": -1.61, "O3": -1.67}, "mean_basin_volumes_Å3": {"Ra": 24.6, "Al": 3.9, "O": 14.9}}, "structure": {"cell": {"a": 14.656, "b": 6.085, "c": 5.891}, "sites": [["Ra", "8c", 0.12, 0.0145, 0], ["Al", "4a", 0, 0, 0.5246], ["Al", "4b", 0.25, 0.586, -0.0059], ["O", "4b", 0.25, 0.7467, 0.2459], ["O", "8c", 0.0066, 0.7349, 0.2269], ["O", "8c", 0.1392, 0.0329, 0.4898]], "relaxed_in": "r²SCAN", "starting_structure": "a guess, made by putting other elements into a known structure and scaling its cell"}, "ground_state": {"method": "r²SCAN", "program": "our DFT code", "energy_above_hull_meV_per_atom": 210, "magnetic_order": "none"}, "notes_on_the_results": {"notes": ["The remaining notes are on the crystal's structure and ground state.", "The crystal's relaxation moved far from the starting structure."]}, "run_times": {"this_property": ["Our DFT code, r²SCAN single point with Bader charges (18 atoms, 147 k-points): 49 s on 4 vCPUs (Intel Xeon)."]}}